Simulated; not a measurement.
{"formula": "Au4AtCl3", "space_group": "Cmm2", "property": "Bader charges", "method": {"name": "r²SCAN+rVV10, with Bader's analysis of the density", "program": "our DFT code", "known_error": "In our tests on over 100 crystals, our DFT code's and VASP's mean charges of an element differed by 0.01 e in the median, and by about 0.3 e at most, in perchlorates, where our DFT code's match a calculation with all the electrons."}, "notes": ["Sites are numbered by element in the order of the structure's list, and are given only where an element's atoms differ by 0.05 e or more.", "A Bader charge is not an oxidation state: in a salt it's usually smaller, and in an alloy it also counts how the atoms share the space.", "Our own script averages the atoms' charges, and gives any maximum of the density on a bond between two like atoms of a non-metal or metalloid to those atoms.", "The values leave out spin–orbit coupling.", "The remaining notes are on the crystal's structure and ground state.", "Nearly all the compounds of At from which the hull is built are copies of like elements' compounds, so a missing competing phase is likelier than usual.", "Spin–orbit coupling, left out unless a result names it, is strong in At. In our r²SCAN tests it raised four astatides' formation energies by 0.2 eV per At atom, lowered KAtF₄'s by as much, and narrowed the astatides' gaps by up to 0.9 eV.", "In our tests on compounds of Rh, Ir, Pd, Pt or Au with oxygen or a halogen, the gap in r²SCAN+rVV10 was typically 30 to 50% narrower than HSE06's, which may itself be too wide.", "With spin–orbit coupling a gap in r²SCAN+rVV10 is usually too narrow, so it needn't be nearer the real one than the gap without."], "values": {"mean_charges_e": {"Au": 0.23, "At": 0.13, "Cl": -0.35}, "charges_of_unlike_sites_e": {"Au1": 0.14, "Au2": 0.33, "Cl1": -0.31, "Cl2": -0.37, "Cl3": -0.38}, "mean_basin_volumes_Å3": {"Au": 23.5, "At": 40.6, "Cl": 25.8}}, "structure": {"cell": {"a": 5.925, "b": 6.04, "c": 11.853}, "sites": [["Au", "4d", 0.2505, 0, 0], ["Au", "4e", 0, 0.2514, 0.4595], ["At", "2a", 0, 0, 0.8114], ["Cl", "2a", 0, 0, 0.3107], ["Cl", "2b", 0, 0.5, 0.1578], ["Cl", "2b", 0, 0.5, 0.611]], "relaxed_in": "r²SCAN+rVV10", "starting_structure": "a guess, made by putting other elements into another crystal's structure, with its cell estimated from like compounds, by learned potentials and a fit to DFT's volumes"}, "ground_state": {"method": "r²SCAN+rVV10", "program": "our DFT code", "energy_above_hull_meV_per_atom": 50, "magnetic_order": "none"}, "run_times": {"this_property": ["Our DFT code, r²SCAN+rVV10 single point with Bader charges (8 atoms, 216 k-points): 38 s on 4 vCPUs (Intel Xeon)."]}}